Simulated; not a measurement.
{"formula": "CaSe2", "space_group": "Pa-3", "property": "orbital make-up of the electronic states", "method": {"name": "r²SCAN+rVV10, with Löwdin's projections of the states", "program": "our DFT code", "known_error": "In our tests on 61 crystals, our DFT code and VASP agreed within 0.05 eV on a centre and 1 point on a share nine times in ten, but another choice of orbitals often changes a share by 10 to 60% of itself, and typically moves a centre by 0.1 eV, or by 0.3 for an early metal's d and 0.7 for a metal's p."}, "notes": ["Our DFT code projects the states on free atoms' orbitals, made orthogonal by Löwdin's method, and our own script averages over energy, so counts and shares are approximate.", "A shell's centre is the mean energy of the middle 80% of its filled states, over all its element's atoms, and its marks are the means around their 10% and 90% points. Its count includes its share of the bonds, so a formally empty shell has one too.", "Energies are from the valence-band top, and states are counted down to −17 eV. A shell may have gaps between its marks, so its centre is a mean and needn't be a level. Weight in a distant band can pull a mark far out, and the centre too.", "The shares of the highest filled and the lowest empty state are means over any states that are degenerate with them. Those within 0.3 eV can differ, since a flatter band nearby can outweigh that state.", "The rest of the states lies in shells that aren't named, such as most elements' outer s, or in no orbital, as between the atoms. Most metals' empty p shells aren't projected on, so their neighbours' counts and shares take in part of that weight.", "The empty d shell of Ca is projected on for the shares, and not for the counts.", "The d shell of Ca is wide enough to take in part of the neighbours' states, so its weight in the filled states can be too high.", "These states are calculated without spin–orbit coupling, which would split Se 4p.", "The remaining notes are on the crystal's structure and ground state.", "The gap in r²SCAN+rVV10 is typically 20 to 30% too narrow, by our tests."], "values": {"filled_shells": {"Se 4p": {"electrons_per_atom": 4.8, "centre_eV": -1.85, "lower_mark_eV": -3.8, "upper_mark_eV": -0.2}}, "shares_within_0.3_eV_of_the_valence_band_top_percent": {"Se 4p": 91, "Ca 3d": 7, "the rest": 2}, "shares_within_0.3_eV_of_the_conduction_band_bottom_percent": {"Se 4p": 69, "Ca 3d": 17, "the rest": 14}, "shares_of_the_highest_filled_state_percent": {"Se 4p": 95, "Ca 3d": 3, "the rest": 2}, "shares_of_the_lowest_empty_state_percent": {"Se 4p": 66, "Ca 3d": 15, "the rest": 19}}, "structure": {"cell": {"a": 6.942}, "sites": [["Ca", "4a", 0, 0, 0], ["Se", "8c", 0.4008, 0.4008, 0.4008]], "relaxed_in": "r²SCAN+rVV10", "starting_structure": "a guess, made by putting other elements into another crystal's structure, and relaxing or resizing it with learned potentials"}, "ground_state": {"method": "r²SCAN+rVV10", "program": "our DFT code", "energy_above_hull_meV_per_atom": 98, "magnetic_order": "none"}, "run_times": {"this_property": ["Our DFT code, r²SCAN+rVV10 single point with density of states, 2 runs (12 atoms, 4×4×4 k-mesh, 8×8×8 k-mesh for the density of states): 10 to 16 s each on 16 vCPUs.", "Of these, the runs added for the analysis of the shells (methods run: r²SCAN+rVV10) used 2.7 vCPU-minutes.", "Of these, the runs added for the analysis of the band edges (methods run: r²SCAN+rVV10) used 4.3 vCPU-minutes.", "A calculation may also rest on runs that weren't added for it."]}}